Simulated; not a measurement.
{"formula": "Na2PaPo3", "space_group": "C2/m", "property": "effective masses", "method": {"name": "r²SCAN+rVV10 without spin–orbit coupling or phonons, as the bare bands' conductivity masses, averaged over each edge's carriers at 300 K", "program": "The DFT code and BoltzTraP2 26.3.1"}, "notes": ["A carrier's mass is the harmonic mean over directions.", "The distance to the next band is the least at one k-point, among the states within 0.1 eV of the edge.", "The moments are held in their order, which a real crystal may have lost at 300 K. Another order, even of nearly the same energy, can halve or double a heavy mass.", "Values are capped at 50 mₑ. A heavier mass is only rough, and the interpolation's noise can make it far too light.", "In reality an actinide's 5f bands are much changed by spin–orbit coupling and by correlation, which are left out, so the figures for any edge that is made of them are only a rough guide.", "Coordinates of k are in the reciprocal axes of the conventional cell.", "The remaining notes are on the crystal's structure and ground state.", "Nearly all the compounds of Po from which the hull is built are copies of like elements' compounds, so a missing competing phase is likelier than usual.", "Few compounds of Pa have been made, so a missing competing phase is likelier than usual.", "A partly filled 5f shell has several states in r²SCAN, and a calculation can end in one that is up to 0.1 eV per atom above the lowest, with another gap and another ranking of the magnetic orders.", "With moments on an open 5f shell, the gap in r²SCAN+rVV10 was typically one to two thirds of HSE06's in our tests, both without spin–orbit coupling, which may narrow them.", "With spin–orbit coupling a gap in r²SCAN+rVV10 is usually too narrow, so it needn't be nearer the real one than the gap without.", "r²SCAN+rVV10 can choose the wrong magnetic order, or give one to a crystal that really has none."], "caution": "Some of these results are doubtful; see the notes after them.", "structure": {"cell": {"a": 7.967, "b": 13.809, "c": 7.99, "beta": 109.5}, "sites": [["Na", "2a", 0, 0, 0], ["Na", "2d", 0, 0.5, 0.5], ["Na", "4g", 0, 0.3373, 0], ["Pa", "4h", 0, 0.1673, 0.5], ["Po", "4i", 0.2347, 0, 0.7412], ["Po", "8j", 0.2463, 0.173, 0.2593]], "relaxed_in": "r²SCAN+rVV10", "starting_structure": "a guess, made by putting other elements into another crystal's structure, with its cell estimated from like compounds, by learned potentials and a fit to DFT's volumes"}, "values": {"electron_mass_mₑ": 15, "electron_masses_by_direction_mₑ": {"normal to the bc plane": 12, "along c": 15, "along b": 18}, "electron_density_of_states_mass_mₑ": 15, "effective_density_of_conduction_states_at_300_K_per_cm3": 1.4e+21, "conduction_bottom_at": "zone-boundary point k = (0.5, 0.5, −0.5)", "distance_to_the_next_conduction_band_of_its_spin_eV": 0.0, "hole_mass_mₑ": "over 50", "hole_masses_by_direction_mₑ": {"at 7° from the normal to the ab plane": "over 50", "along b": "over 50", "at 7° from a": "over 50"}, "hole_density_of_states_mass_mₑ": 30, "effective_density_of_valence_states_at_300_K_per_cm3": 4.1e+21, "valence_top_at": "zone-boundary point k = (0, 1, 0)", "distance_to_the_next_valence_band_of_its_spin_eV": 0.76}, "ground_state": {"method": "r²SCAN+rVV10", "program": "dft", "energy_above_hull_meV_per_atom": 0, "magnetic_order": "antiferromagnetic"}, "notes_on_the_results": {"notes": ["The valence band comes within 0.02 eV of its top at the zone-boundary point k = (0.5, 0.5, −0.5) too.", "Holes, whose edge lies at the zone-boundary point k = (0, 1, 0): 1100 mₑ at 7° from the normal to the ab plane, 1700 along b and 2100 at 7° from a, with a harmonic mean of 1500. Their band comes within 0.02 eV of that edge at the zone-boundary point k = (0.5, 0.5, −0.5), where the gap counts as direct. Their density-of-states mass, with all bands and valleys, is 29.7 mₑ. At the edge's own wavevector, the next band of its spin lies 0.76 eV lower. Among the states within 0.1 eV of the edge, that vertical distance is no smaller.", "HSE06 puts the conduction bottom at zone-boundary point k = (0, 1, 0), so the electrons' masses may differ from these.", "The gap of these bands, 0.93 eV, is well under HSE06's, 2.05, so their edges may be other states than the real ones, or have other shapes.", "The remaining notes are on the crystal's structure and ground state.", "The ground state's moments on protactinium are the spins alone, without the orbital moments that spin–orbit coupling brings. The real moments on protactinium, and their order, may be quite different, or they may vanish."], "on_the_method": {"known_error": "We have no test on magnets or on bands as narrow as its electrons' and holes', whose masses depend strongly on the functional, and whose real carriers often hop as small polarons."}}, "run_times": {"this_property": ["r²SCAN+rVV10 single point with band energies, 4 runs (12 atoms, 96 k-points, spin-polarised): from 71 s (bands at 46 k-points) to 3.0 min (bands at 320 k-points) on 16 vCPUs (AMD EPYC), summing to 9.7 min.", "BoltzTraP2, band interpolation and Boltzmann transport (12 atoms, 10 bands, 242 irreducible k-points): 6 s on 4 vCPUs (AMD EPYC).", "Together these used 2.6 vCPU-hours."]}}